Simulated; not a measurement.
{"series": "Reactions with SiH4 in the gas: silylation, by its H–SiH3, at a precursor's C2H5", "what_changes": "the precursor, which may be a fragment of one or the product of its earlier exchanges, and may never have been made", "about": "These values are gathered from the members' own records, and the series may have further members that aren't given here. A pair of members is compared in the methods that have both. The methods disagree on it if two put it in opposite orders, each by more than any stated margin, and it's otherwise too close to tell if one is within that margin. Signs are counted likewise. A percentage is null where the mean size is within the margin. Agreement between methods doesn't show that they're right.", "quantities": [{"quantity": "the reaction's enthalpy at 298 K, in kJ/mol", "methods_and_checks": ["Single points in def2-TZVPD in PySCF, on ωB97X-D3(BJ) structures (or in a few cases ωB97X-V's) that the learned potential OrbMol-v2 proposed, with harmonic thermal terms. Each is one reaction of free molecules in the gas, which was listed by rule, and the pair may react faster in another way. Against measurements on small molecules, ωB97M-V missed three of our five marks. Its reaction enthalpies are off by 7 kJ/mol on average (8%) in 27 cases with no transition metal, which passed, and by 20 (24%) in 14 with one, which missed. Its 16 rates of abstraction are off threefold on average, which passed. Its 12 other rates are off twentyfold, and their changes between like cases by 106%, which missed. The worst are its only two of transition metals: Ti(NMe2)4 with NH3 is ten million times too slow, for no known reason, and Fe(CO)4 with H2, which changes spin, 20,000 times too fast. Its 20 activation energies are off by 7 kJ/mol (42%), which missed. In that order CCSD(T), which lacks that Ti case, is off by 6%, 16%, elevenfold, eightfold and 21%. Four more cases have no calculated rate. Nearly all the rates are of silanes and germanes, and none is of Mo, W, Ru, Rh or Ir, nor of an exchange between centres, a silylation, an addition to an oxo or a transfer of O."], "members": [{"member": "Al(C2H5)3 + SiH4 → Al(C2H5)2(SiH3) + C2H6", "ωB97M-V": -6.9, "PW6B95-D3(BJ)": -18.5, "PBE0-D3(BJ)": -23.5, "r²SCAN-D4": -17.0}, {"member": "Ga(C2H5)3 + SiH4 → Ga(C2H5)2(SiH3) + C2H6", "ωB97M-V": -30.2, "PW6B95-D3(BJ)": -38.8, "PBE0-D3(BJ)": -41.5, "r²SCAN-D4": -37.6}, {"member": "Ru(C2H5)Cp(CO)2 + SiH4 → Ru(SiH3)Cp(CO)2 + C2H6 (Cp is cyclopentadienyl, C5H5)", "note": "Its own record has doubts.", "ωB97M-V": -124.5, "PW6B95-D3(BJ)": -127.5, "PBE0-D3(BJ)": -130.8, "r²SCAN-D4": -121.7}, {"member": "Zn(C2H5)2 + SiH4 → Zn(C2H5)(SiH3) + C2H6", "ωB97M-V": -47.9, "PW6B95-D3(BJ)": -53.8, "PBE0-D3(BJ)": -55.9, "r²SCAN-D4": -50.8}], "agreement": {"margin": 4.0, "all methods": {"on_each_member's_sign": {"agree": 4, "disagree": 0}, "on_each_pair's_order": {"agree": 6, "disagree": 0}}, "PW6B95-D3(BJ) against ωB97M-V": {"on_each_member's_sign": {"agree": 4, "disagree": 0}, "on_each_pair's_order": {"agree": 6, "disagree": 0}, "mean_difference": -7.27, "mean_absolute_difference_as_percent_of_the_mean_size": 13.9, "mean_absolute_difference_in_changes_between_members_as_percent_of_their_mean_size": 7.7}, "PBE0-D3(BJ) against ωB97M-V": {"on_each_member's_sign": {"agree": 4, "disagree": 0}, "on_each_pair's_order": {"agree": 6, "disagree": 0}, "mean_difference": -10.6, "mean_absolute_difference_as_percent_of_the_mean_size": 20.1, "mean_absolute_difference_in_changes_between_members_as_percent_of_their_mean_size": 9.2}, "r²SCAN-D4 against ωB97M-V": {"on_each_member's_sign": {"agree": 4, "disagree": 0}, "on_each_pair's_order": {"agree": 6, "disagree": 0}, "mean_difference": -4.4, "mean_absolute_difference_as_percent_of_the_mean_size": 11.1, "mean_absolute_difference_in_changes_between_members_as_percent_of_their_mean_size": 11.7}}}, {"quantity": "the enthalpy of the fastest path's highest saddle over the free reactants at 298 K, in kJ/mol", "methods_and_checks": ["Single points in def2-TZVPD in PySCF, on ωB97X-D3(BJ) structures (or in a few cases ωB97X-V's) that the learned potential OrbMol-v2 proposed, with harmonic thermal terms. Each is one reaction of free molecules in the gas, which was listed by rule, and the pair may react faster in another way. Against measurements on small molecules, ωB97M-V missed three of our five marks. Its reaction enthalpies are off by 7 kJ/mol on average (8%) in 27 cases with no transition metal, which passed, and by 20 (24%) in 14 with one, which missed. Its 16 rates of abstraction are off threefold on average, which passed. Its 12 other rates are off twentyfold, and their changes between like cases by 106%, which missed. The worst are its only two of transition metals: Ti(NMe2)4 with NH3 is ten million times too slow, for no known reason, and Fe(CO)4 with H2, which changes spin, 20,000 times too fast. Its 20 activation energies are off by 7 kJ/mol (42%), which missed. In that order CCSD(T), which lacks that Ti case, is off by 6%, 16%, elevenfold, eightfold and 21%. Four more cases have no calculated rate. Nearly all the rates are of silanes and germanes, and none is of Mo, W, Ru, Rh or Ir, nor of an exchange between centres, a silylation, an addition to an oxo or a transfer of O."], "members": [{"member": "Al(C2H5)3 + SiH4 → Al(C2H5)2(SiH3) + C2H6", "ωB97M-V": 122.1, "PW6B95-D3(BJ)": 106.5, "PBE0-D3(BJ)": 90.2, "r²SCAN-D4": 88.8}, {"member": "Ga(C2H5)3 + SiH4 → Ga(C2H5)2(SiH3) + C2H6", "ωB97M-V": 136.7, "PW6B95-D3(BJ)": 124.5, "PBE0-D3(BJ)": 108.4, "r²SCAN-D4": 104.1}, {"member": "Ru(C2H5)Cp(CO)2 + SiH4 → Ru(SiH3)Cp(CO)2 + C2H6 (Cp is cyclopentadienyl, C5H5)", "note": "Its own record has doubts.", "ωB97M-V": 155.8, "PW6B95-D3(BJ)": 150.8, "PBE0-D3(BJ)": 137.9, "r²SCAN-D4": 133.1}, {"member": "Zn(C2H5)2 + SiH4 → Zn(C2H5)(SiH3) + C2H6", "ωB97M-V": 172.5, "PW6B95-D3(BJ)": 162.8, "PBE0-D3(BJ)": 145.6, "r²SCAN-D4": 139.7}], "agreement": {"margin": 4.0, "all methods": {"on_each_member's_sign": {"agree": 4, "disagree": 0}, "on_each_pair's_order": {"agree": 6, "disagree": 0}}, "PW6B95-D3(BJ) against ωB97M-V": {"on_each_member's_sign": {"agree": 4, "disagree": 0}, "on_each_pair's_order": {"agree": 6, "disagree": 0}, "mean_difference": -10.6, "mean_absolute_difference_as_percent_of_the_mean_size": 7.2, "mean_absolute_difference_in_changes_between_members_as_percent_of_their_mean_size": 20.1}, "PBE0-D3(BJ) against ωB97M-V": {"on_each_member's_sign": {"agree": 4, "disagree": 0}, "on_each_pair's_order": {"agree": 6, "disagree": 0}, "mean_difference": -26.2, "mean_absolute_difference_as_percent_of_the_mean_size": 17.9, "mean_absolute_difference_in_changes_between_members_as_percent_of_their_mean_size": 25.5}, "r²SCAN-D4 against ωB97M-V": {"on_each_member's_sign": {"agree": 4, "disagree": 0}, "on_each_pair's_order": {"agree": 6, "disagree": 0}, "mean_difference": -30.4, "mean_absolute_difference_as_percent_of_the_mean_size": 20.7, "mean_absolute_difference_in_changes_between_members_as_percent_of_their_mean_size": 18.8}}}]}